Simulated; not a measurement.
{"formula": "HfTa2Ga4", "space_group": "I4/mmm", "property": "Bader charges", "method": {"name": "r²SCAN, with Bader's analysis of the density", "program": "our DFT code", "known_error": "In our tests on over 100 crystals, our DFT code's and VASP's mean charges of an element differed by 0.01 e in the median, and by about 0.3 e at most, in perchlorates, where our DFT code's match a calculation with all the electrons."}, "notes": ["A Bader charge is not an oxidation state: in a salt it's usually smaller, and in an alloy it also counts how the atoms share the space.", "Our own script averages the atoms' charges, and gives any maximum of the density on a bond between two like atoms of a non-metal or metalloid to those atoms.", "Electrons between the atoms, as in an electride, count as an atom's unless the density has a maximum there.", "The values leave out spin–orbit coupling."], "structure": {"cell": {"a": 6.541, "c": 5.489}, "sites": [["Hf", "2a", 0, 0, 0], ["Ta", "4d", 0, 0.5, 0.25], ["Ga", "8h", 0.304, 0.304, 0]], "relaxed_in": "r²SCAN", "starting_structure": "a guess, made by putting other elements into another crystal's structure, and relaxing or resizing it with learned potentials"}, "values": {"mean_charges_e": {"Hf": 1.48, "Ta": 0.62, "Ga": -0.68}, "mean_basin_volumes_Å3": {"Hf": 15.9, "Ta": 16.2, "Ga": 17.3}}, "ground_state": {"method": "r²SCAN", "program": "our DFT code", "energy_above_hull_meV_per_atom": 45, "magnetic_order": "none"}, "run_times": {"this_property": ["Our DFT code, r²SCAN single point with Bader charges (7 atoms, 9×9×9 k-mesh): 23 s on 4 vCPUs (AMD EPYC)."]}}